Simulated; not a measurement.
{"property": "nucleation of a metal on a surface: a small cluster, flat against heaped", "metal": "Fe", "atoms": 2, "substrate": "monolayer 1T-PtSe₂", "series": ["Fe clusters on monolayer 1T-PtSe₂, by the number of atoms", "Clusters of 2 atoms on monolayer 1T-PtSe₂, by the metal", "Clusters of 2 Fe atoms, by the substrate"], "slab": "It's one free-standing layer. Its cell has 48 atoms.", "method": "Plane-wave PAW DFT, with a dipole correction, a 2×2 k-mesh and 0.03 eV of Gaussian smearing, from which the energies are extrapolated to none. r²SCAN+rVV10 (cutoff 570 eV) chose the structures. PBEsol (420 eV) and rev-vdW-DF2 (420 eV) relaxed those again wherever they give a value, with no wider search. Each of these has its own lattice constant. HSE06+D3(BJ) (420 eV) gives single points on r²SCAN+rVV10's structures. In the DFT code each final energy had a search for lower electronic states with collinear spins, which doesn't try every magnetic order. There is no spin–orbit, zero-point or thermal term, and no vibrations were calculated. The free atom is in each method's lowest state, which needn't be the real atom's.", "search": "The learned potentials PET-MAD-S v1.6.0 and PET-OMat-S v1.0.0 (with D3) and a third one relaxed 350 random, grown and altered starts, and any that split or came within 4.3 Å of its periodic image was dropped. r²SCAN+rVV10 at 450 eV on a 1×1 k-mesh shifted off Γ began to relax 20 of their low structures, and went on with 13, of which 6 had the full settings. A potential also chose some of the relaxations' steps, but every structure here ends on DFT's own forces (at most 0.06 eV/Å, or 0.08 in the other relaxed methods).", "definitions": "A cluster is heaped if an atom sits on top of others, or stands over 1.2 Å above one and clearly further from the slab, so an upright one counts. Any other is called flat, and can be tilted, puckered or even three-dimensional. Either may be a saddle. One under which a bond of the slab has parted counts apart, as reacted. Reactions, alloying and defects weren't searched for. But for their difference, the energies are of the lower of flat and heaped, and a positive binding is a gain.", "known_errors": "This method missed our own marks against measurements. In r²SCAN+rVV10, dimers' binding on metals had a median error of 47% (0.09 eV; always guessing the measured median gives 34%), too strong in 6 of 14, with the right sign in 10 of 11 changes over 0.1 eV. Lone atoms' binding, nearly all on metals, had a median error of 26% (0.53 eV; always guessing the measured median gives 15%), too strong in 21 of 26, with the right sign in 48 of 62 changes over 0.1 eV. Whether the flat cluster of six is the lower gave the observed wetting in 50 of 59 pairs, and wrongly said 'wets' in 9 and 'does not wet' in 0, while guessing that metals alone are wetted gets 50. No nitride, silica or passivated face was among these. A search of twice the effort from another seed, on 25 random pairs of this sort, ended over 0.1 eV lower for 8 of 129 structures and as much higher for 1 (by at most 1.2 eV, or 11% of that one's binding against free atoms). It found 6 forms that the first hadn't, and missed 3. With a denser mesh (and a metal one layer thicker) or a wider sheet, the binding per atom of 12 clusters of four against free atoms moved by at most 0.09 eV (2%). Heaped less flat moved by at most 0.11 eV (10% of its mean size), but for one case whose new search missed the lowest heap, by 2.0 eV.", "doubts": ["Some of these results are doubtful; see the notes after them."], "note": "Its flat form's atoms differ in height by 1.1 Å, so that form isn't a level layer.", "changes_of_form": ["In PBEsol the heaped cluster reacted with the surface.", "In rev-vdW-DF2 the heaped cluster reacted with the surface.", "Of the flat structures that r²SCAN+rVV10 followed, 7 reacted with the surface and 1 became heaped. So the one that is given may be barely stable, or a saddle."], "structures_in_r²SCAN+rVV10": {"surface_cell_ang": [[14.74, 0.0], [7.37, 12.76]], "flat": {"shape": "a line", "raised_atoms": 0, "distances_between_neighbours_ang": [2.19], "each_atom's_nearest_in_the_slab_ang": ["Se 2.43", "Se 2.42, Se 2.43, Se 2.62, Pt 2.76"], "heights_over_the_clean_slab's_highest_atom_but_H_ang": [2.41, 1.34], "largest_move_of_a_slab_atom_but_H_ang": 0.1, "bader_charge_e": 0.75, "atoms'_Hirshfeld_moments_muB": [3.6, 2.9], "moment_of_the_cell_muB": 6.0, "highest_filled_and_lowest_empty_level_on_the_mesh_from_the_vacuum_eV": [-4.46, -4.33], "binding_within_the_cluster_lifted_off_and_frozen_eV": 1.78, "binding_of_that_frozen_cluster_to_the_slab_eV": 2.37, "distance_to_its_periodic_image_ang": 13.1, "atoms_from_its_middle_ang": ["Fe 0.80 0.51 0.54", "Fe -0.80 -0.51 -0.54"], "nearest_slab_atoms_ang": ["Se -2.54 0.56 -1.84", "Se -0.73 -2.56 -1.84", "Se 1.15 0.60 -1.87", "Pt -0.72 -0.48 -3.30"]}, "heaped": {"shape": "a line", "raised_atoms": 1, "distances_between_neighbours_ang": [2.23], "each_atom's_nearest_in_the_slab_ang": ["Se 2.37, Se 2.45, Se 2.53, Pt 2.58", "Se 2.49"], "heights_over_the_clean_slab's_highest_atom_but_H_ang": [1.04, 2.66], "largest_move_of_a_slab_atom_but_H_ang": 0.53, "bader_charge_e": 0.82, "atoms'_Hirshfeld_moments_muB": [2.9, 3.8], "moment_of_the_cell_muB": 6.0, "highest_filled_and_lowest_empty_level_on_the_mesh_from_the_vacuum_eV": [-4.67, -4.43], "binding_within_the_cluster_lifted_off_and_frozen_eV": 1.79, "binding_of_that_frozen_cluster_to_the_slab_eV": 2.46, "distance_to_its_periodic_image_ang": 13.4, "atoms_from_its_middle_ang": ["Fe 0.21 0.73 -0.81", "Fe -0.21 -0.73 0.81"], "nearest_slab_atoms_ang": ["Se 0.28 -1.53 -1.50", "Se -1.54 2.09 -1.88", "Se 2.07 2.07 -1.89", "Pt 0.27 1.09 -3.36"]}, "reacted": {"shape": "a line", "distances_between_neighbours_ang": [2.45], "each_atom's_nearest_in_the_slab_ang": ["Se 2.32, Pt 2.46, Pt 2.47, Pt 2.55", "Se 2.29, Se 2.46, Se 2.52"], "heights_over_the_clean_slab's_highest_atom_but_H_ang": [-0.1, 1.21], "slab_bonds_parted": {"Pt–Se": 3}, "largest_move_of_a_slab_atom_but_H_ang": 2.21, "bader_charge_e": 1.54, "atoms'_Hirshfeld_moments_muB": [3.1, 3.2], "moment_of_the_cell_muB": 6.0, "highest_filled_and_lowest_empty_level_on_the_mesh_from_the_vacuum_eV": [-5.13, -4.93], "distance_to_its_periodic_image_ang": 13.0, "atoms_from_its_middle_ang": ["Fe -0.89 0.53 -0.65", "Fe 0.89 -0.53 0.65"], "nearest_slab_atoms_ang": ["Se -0.82 0.61 1.66", "Pt -2.68 -0.55 -1.95", "Se 1.03 -2.67 -0.56", "Pt -0.84 2.64 -1.94", "Se 2.85 0.48 -0.56", "Pt 1.00 -0.55 -1.99", "Se -2.66 1.57 -3.24", "Se -0.84 -1.60 -3.24", "Se 0.99 1.58 -3.24"]}}, "states_in_HSE06+D3(BJ)": {"flat": {"moment_of_the_cell_muB": 6.0, "highest_filled_and_lowest_empty_level_on_the_mesh_from_the_vacuum_eV": [-4.39, -4.09]}, "heaped": {"moment_of_the_cell_muB": 8.0, "highest_filled_and_lowest_empty_level_on_the_mesh_from_the_vacuum_eV": [-4.63, -4.09]}, "clean slab": {"band_edges_from_the_vacuum_on_a_3x3_mesh_through_Gamma_eV": [-6.08, -4.12]}}, "lone_adatom": {"binding_against_the_free_atom_eV": {"r²SCAN+rVV10": 2.18, "PBEsol": 2.83, "rev-vdW-DF2": 2.34, "HSE06+D3(BJ)": 1.58}, "in_r²SCAN+rVV10": {"each_atom's_nearest_in_the_slab_ang": ["Se 2.42, Se 2.42, Se 2.43, Pt 2.75"], "heights_over_the_clean_slab's_highest_atom_but_H_ang": [1.27], "largest_move_of_a_slab_atom_but_H_ang": 0.15, "bader_charge_e": 0.65, "atoms'_Hirshfeld_moments_muB": [3.1], "moment_of_the_cell_muB": 3.5, "work_function_eV": 4.25}}, "free_atom's_unpaired_electrons": {"r²SCAN+rVV10": 4.0, "PBEsol": 4.0, "rev-vdW-DF2": 4.0, "HSE06+D3(BJ)": 4.0}, "bulk_metal_cohesive_energy_eV": {"r²SCAN+rVV10": 4.88, "PBEsol": 5.66, "rev-vdW-DF2": 5.03}, "clean_slab_in_r²SCAN+rVV10": {"band_edges_from_the_vacuum_on_a_3x3_mesh_through_Gamma_eV": [-5.95, -4.36]}, "notes_on_the_results": {"doubts": ["With 2 Fe, a flat structure that was about 0.6 eV lower on the rough settings didn't keep that form as it was relaxed further. So the flat one that is left lies high, and the energies that would rest on it are left out.", "With 1 and 2 Fe a reacted structure lies lower in r²SCAN+rVV10, so the intact ones that the energies use are only metastable."]}, "run_times": ["relaxations with a learned potential, and not DFT, 6 runs (49 to 50 atoms): 1 to 11 s each on one shared H100.", "search for a cluster's structures on the learned potential PET-MAD-S v1.6.0, 2 runs (49 to 50 atoms): 113 to 178 s each on 8 vCPUs (AMD EPYC, Intel Xeon).", "search for a cluster's structures on the learned potential PET-OMat-S v1.0.0, 2 runs (49 to 50 atoms): 68 to 149 s each on 8 vCPUs (Intel Xeon).", "r²SCAN+rVV10 points of a first look at a cluster, in the DFT code, 10 runs (49 to 50 atoms): 12 to 15 s each on one H100.", "r²SCAN+rVV10 points of a first look at a cluster (first steps chosen on PET-MAD-S v1.6.0, corrected to them), in the DFT code, 8 runs (49 to 50 atoms): 19 to 32 s each on one H100.", "r²SCAN+rVV10 points of a first look at a cluster (first steps chosen on PET-OMat-S v1.0.0, corrected to them), in the DFT code, 8 runs (49 to 50 atoms): 18 to 26 s each on one H100.", "r²SCAN+rVV10 points that relax a cluster (first steps chosen on PET-OMat-S v1.0.0, corrected to them), in the DFT code, 5 runs (49 to 50 atoms): 21 to 52 s each on one H100.", "r²SCAN+rVV10 points that relax a cluster (first steps chosen on PET-MAD-S v1.6.0, corrected to them), in the DFT code, 4 runs (49 to 50 atoms): 28 to 44 s each on one H100.", "r²SCAN+rVV10 points that relax a cluster, in the DFT code, 9 runs (49 to 50 atoms): 10 to 60 s each on one H100.", "r²SCAN+rVV10 points that relax a cluster, with the search for lower states (first steps chosen on PET-OMat-S v1.0.0, corrected to them), in the DFT code, 2 runs (49 to 50 atoms): 38 to 96 s each on one H100.", "r²SCAN+rVV10 points that relax a cluster, with the search for lower states, in the DFT code, 5 runs (49 to 50 atoms): 29 to 134 s each on one H100.", "r²SCAN+rVV10 points that relax a cluster, with the search for lower states (first steps chosen on PET-MAD-S v1.6.0, corrected to them), in the DFT code, 2 runs (49 to 50 atoms): 38 to 67 s each on one H100.", "PBEsol points that relax a cluster, with the search for lower states, in the DFT code, 2 runs (49 to 50 atoms): 20 to 26 s each on one H100.", "rev-vdW-DF2 points that relax a cluster, with the search for lower states, in the DFT code, 2 runs (49 to 50 atoms): 26 to 33 s each on one H100.", "HSE06+D3(BJ) single point of a cluster on its slab, with the search for lower states, in the DFT code, 3 runs (49 to 50 atoms): 57 to 151 s each on one H100.", "r²SCAN+rVV10 single points of a cluster lifted off its slab, with the search for lower states, in the DFT code, 2 runs (2 atoms): 16 s each on one H100.", "PBEsol points that relax a cluster, with the search for lower states (first steps chosen on PET-MAD-S v1.6.0, corrected to them), in the DFT code (50 atoms): 52 s on one H100.", "rev-vdW-DF2 points that relax a cluster, with the search for lower states (first steps chosen on PET-MAD-S v1.6.0, corrected to them), in the DFT code (50 atoms): 57 s on one H100.", "r²SCAN+rVV10 scan of a sheet's lattice constant in the DFT code (3 atoms): 21 s on 8 vCPUs (AMD EPYC).", "r²SCAN+rVV10 relaxation of a clean slab (48 atoms): 205 s on 16 vCPUs (AMD EPYC).", "test of whether clusters break a slab's bonds, on the learned potential PET-MAD-S v1.6.0 (52 atoms): 90 s on 4 vCPUs (Intel Xeon).", "test of whether clusters break a slab's bonds, on the learned potential PET-OMat-S v1.0.0 (52 atoms): 63 s on 4 vCPUs (Intel Xeon).", "drawing of a cluster's random starts, 14 runs (49 to 54 atoms): 3 to 4 s each on 4 vCPUs (AMD EPYC, Intel Xeon).", "PBEsol scan of a sheet's lattice constant in the DFT code (3 atoms): 13 s on 8 vCPUs (AMD EPYC).", "PBEsol relaxation of a clean slab, 2 runs (48 atoms): 14 to 170 s each on 16 vCPUs (AMD EPYC, Intel Xeon).", "rev-vdW-DF2 scan of a sheet's lattice constant in the DFT code (3 atoms): 20 s on 8 vCPUs (AMD EPYC).", "rev-vdW-DF2 relaxation of a clean slab, 2 runs (48 atoms): 17 to 191 s each on 16 vCPUs (AMD EPYC, Intel Xeon).", "r²SCAN+rVV10 single point of a clean slab, with the search for lower states, in the DFT code (48 atoms): 186 s on 16 vCPUs (AMD EPYC).", "r²SCAN+rVV10 states of a free atom in the DFT code (1 atoms): 213 s on 8 vCPUs (AMD EPYC).", "r²SCAN+rVV10 relaxation of a bulk metal in the DFT code (1 atoms): 12 s on 8 vCPUs (AMD EPYC).", "r²SCAN+rVV10 single point of a clean slab, for its band edges, in the DFT code (48 atoms): 9 s on one H200.", "PBEsol single point of a clean slab, with the search for lower states, in the DFT code (48 atoms): 60 s on 16 vCPUs (AMD EPYC).", "PBEsol states of a free atom in the DFT code (1 atoms): 20 s on 8 vCPUs (AMD EPYC).", "PBEsol relaxation of a bulk metal in the DFT code (1 atoms): 8 s on 8 vCPUs (AMD EPYC).", "rev-vdW-DF2 single point of a clean slab, with the search for lower states, in the DFT code (48 atoms): 66 s on 16 vCPUs (AMD EPYC).", "rev-vdW-DF2 states of a free atom in the DFT code (1 atoms): 234 s on 8 vCPUs (AMD EPYC).", "rev-vdW-DF2 relaxation of a bulk metal in the DFT code (1 atoms): 9 s on 8 vCPUs (AMD EPYC).", "HSE06+D3(BJ) single point of a clean slab, with the search for lower states, in the DFT code (48 atoms): 43 s on one H200.", "HSE06+D3(BJ) states of a free atom in the DFT code (1 atoms): 105 s on 8 vCPUs (AMD EPYC 9755).", "HSE06+D3(BJ) single point of a clean slab, for its band edges, in the DFT code (48 atoms): 16 s on one H200."]}